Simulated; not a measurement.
{"series": "Adsorption of HfCp(NMe2)3 on fluorinated crystalline oxides", "what_changes": "the oxide", "about": "These values are gathered from the members' own records, and the series may have further members that aren't given here. A pair of members is compared in the methods that have both. The methods disagree on it if two put it in opposite orders, each by more than any stated margin, and it's otherwise too close to tell if one is within that margin. Signs are counted likewise. A percentage is null where the mean size is within the margin. Agreement between methods doesn't show that they're right.", "quantities": [{"quantity": "adsorption energy, in eV", "methods_and_checks": ["Plane-wave PAW DFT, with one adsorbate in a periodic slab's cell. A learned potential proposed the poses, r²SCAN+rVV10 relaxed the best, and the other functionals took its lowest structure, which they relaxed again on metals and left as it was elsewhere, so another form may be lower in them. Each value is for the lowest structure found in which the adsorbate stays whole, counted from the clean slab and the free adsorbate, and is negative for binding. A member that reacted in every start, or in effect in its lowest structure, is missing. Reactions weren't searched for and no barrier was calculated, so a member with no remark on a lower product may be only metastable too. Members can also differ in their cell, as each one's coverage shows, and unlike surfaces in their slab's thickness and in how fully they're ended."], "members": [{"member": "α-cristobalite SiO₂(101) with 4.9 F per nm²", "note": "0.6 per nm²; no bond to the surface; its class is unchecked against measurements", "r²SCAN+rVV10": -0.65, "rev-vdW-DF2": -0.52, "RPBE-D3": -0.57, "HSE06-D3": -0.68, "ωB97M-V": -0.69}, {"member": "fluorinated anatase TiO₂(101), with 5.2 terminal F and 5.2 bridging F per nm²", "note": "0.9 per nm²; Hf bonded to the surface's F at 2.23 Å; on a denser k-mesh than usual; this state may have a partly filled band, so its energy may depend more than usual on the coverage; its class is unchecked against measurements; its own record has a doubt", "r²SCAN+rVV10": -1.71, "rev-vdW-DF2": -1.47, "RPBE-D3": -1.5}, {"member": "fluorinated wurtzite ZnO(10-10), with 11.9 F per nm²", "note": "0.5 per nm²; Hf bonded to the surface's F at 2.17 Å, with 1 Zn–O bond of the slab opened; counted from a metastable form of the clean slab; its class is unchecked against measurements", "r²SCAN+rVV10": -2.62, "rev-vdW-DF2": -2.17, "RPBE-D3": -2.12, "HSE06-D3": -2.41, "ωB97M-V": -2.7}, {"member": "fluorinated β-Ga₂O₃(010), with 2.9 terminal F and 8.7 bridging F per nm²", "note": "0.7 per nm²; Hf bonded to the surface's F at 2.15 Å; counted from a metastable form of the clean slab; its class is unchecked against measurements", "r²SCAN+rVV10": -3.35, "rev-vdW-DF2": -2.75, "RPBE-D3": -2.49, "HSE06-D3": -3.16, "ωB97M-V": -3.51}, {"member": "fluorinated bixbyite Y₂O₃(111), with 3.1 bridging F per nm²", "note": "0.5 per nm²; Hf bonded to the surface's O at 2.13 Å; its class is unchecked against measurements", "r²SCAN+rVV10": -1.96, "rev-vdW-DF2": -1.42, "RPBE-D3": -1.38, "HSE06-D3": -2.22, "ωB97M-V": -2.13}, {"member": "fluorinated monoclinic ZrO₂(-111), with 18.0 F per nm²", "note": "0.8 per nm²; N bonded to the surface's Zr at 2.21 Å, with 3 Zr–O and 2 Zr–F bonds of the slab opened; counted from a metastable form of the clean slab; its class is unchecked against measurements", "r²SCAN+rVV10": -1.75, "rev-vdW-DF2": -1.5, "RPBE-D3": -1.83, "HSE06-D3": -1.86, "ωB97M-V": -1.86}, {"member": "fluorinated bixbyite In₂O₃(111), with 3.4 bridging F per nm²", "note": "0.6 per nm²; Hf bonded to the surface's F at 2.10 Å, with 1 In–F bond of the slab opened; its class is unchecked against measurements", "r²SCAN+rVV10": -2.64, "rev-vdW-DF2": -1.98, "RPBE-D3": -1.8, "HSE06-D3": -2.61, "ωB97M-V": -2.79}, {"member": "fluorinated rutile SnO₂(110), with 4.7 terminal F and 4.7 bridging F per nm²", "note": "0.8 per nm²; no bond to the surface; on a denser k-mesh than usual; this state may have a partly filled band, so its energy may depend more than usual on the coverage; the search also met a lower product of a reaction, at -3.05 eV in r²SCAN+rVV10; that product may have a partly filled band, so its energy may depend more than usual on the coverage; its class is unchecked against measurements; its own record has a doubt", "r²SCAN+rVV10": -1.9, "rev-vdW-DF2": -2.06, "RPBE-D3": -2.02}, {"member": "fluorinated monoclinic HfO₂(-111), with 18.3 F per nm²", "note": "0.8 per nm²; N bonded to the surface's Hf at 2.12 Å, with 4 Hf–O and 2 Hf–F bonds of the slab opened; counted from a metastable form of the clean slab; its class is unchecked against measurements", "r²SCAN+rVV10": -1.85, "rev-vdW-DF2": -1.72, "RPBE-D3": -2.17, "HSE06-D3": -2.06, "ωB97M-V": -1.85}], "agreement": {"margin": 0.05, "all methods": {"on_each_member's_sign": {"agree": 9, "disagree": 0}, "on_each_pair's_order": {"agree": 24, "disagree": 8, "too_close_to_tell": 4}}, "rev-vdW-DF2 against r²SCAN+rVV10": {"on_each_member's_sign": {"agree": 9, "disagree": 0}, "on_each_pair's_order": {"agree": 28, "disagree": 4, "too_close_to_tell": 4}, "mean_difference": 0.316, "mean_absolute_difference_as_percent_of_the_mean_size": 17.1, "mean_absolute_difference_in_changes_between_members_as_percent_of_their_mean_size": 37.0}, "RPBE-D3 against r²SCAN+rVV10": {"on_each_member's_sign": {"agree": 9, "disagree": 0}, "on_each_pair's_order": {"agree": 25, "disagree": 6, "too_close_to_tell": 5}, "mean_difference": 0.283, "mean_absolute_difference_as_percent_of_the_mean_size": 19.5, "mean_absolute_difference_in_changes_between_members_as_percent_of_their_mean_size": 60.5}, "HSE06-D3 against r²SCAN+rVV10": {"on_each_member's_sign": {"agree": 7, "disagree": 0}, "on_each_pair's_order": {"agree": 20, "disagree": 0, "too_close_to_tell": 1}, "mean_difference": -0.0257, "mean_absolute_difference_as_percent_of_the_mean_size": 7.0, "mean_absolute_difference_in_changes_between_members_as_percent_of_their_mean_size": 22.1}, "ωB97M-V against r²SCAN+rVV10": {"on_each_member's_sign": {"agree": 7, "disagree": 0}, "on_each_pair's_order": {"agree": 19, "disagree": 0, "too_close_to_tell": 2}, "mean_difference": -0.101, "mean_absolute_difference_as_percent_of_the_mean_size": 4.8, "mean_absolute_difference_in_changes_between_members_as_percent_of_their_mean_size": 7.7}}}]}